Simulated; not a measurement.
{"subject": "Diffusion of Si's own atoms, at charge 0, along the Σ19 (331)[1-10] symmetric tilt boundary of Si (diamond)", "series": ["Diffusion of the host's own atoms along grain boundaries of Si (diamond), in which the boundary changes"], "method": "Plane-wave PAW r²SCAN, at a cutoff of 300 eV, with no spin–orbit coupling, zero-point energy, tunnelling or entropy. The periodic cell has 156 sites and one defect, 10.2 Å from its images. Its size is fixed, as are the atoms at its second boundary, 16.3 Å away. The perfect crystal's cell has 216 sites, and meshes that are about as dense. A learned potential proposed the defect's forms and the hops between them, some of several atoms at once, within about 4.5 Å of the boundary. An optimiser of ours then relaxed on r²SCAN's forces the forms that might be lowest, and the forms and saddles of the lowest routes, aiming at 0.03 eV/Å, on 5 k-points and with a Gaussian smearing of 0.01 eV. Those runs had no spin. For some lesser hop it found only a path that stays under the route's top, and no saddle. Hops in which atoms pass from site to site in a ring round the cell were left out. Each relaxed hop was traced from end to end, in steps that move no atom by more than about 0.7 Å, so a short one may have no points but its ends and its top. No frequencies were calculated. Each energy is a single point on 5 k-points, with a search for lower electronic states, extrapolated from a smearing of 0.01 eV. In the hybrids that search is the program's lighter one. The other methods are such single points on r²SCAN's deciding structures, on 5 k-points, scaled to their own volume of Si: HSE06 (300 eV, lengths × 0.999), DD-PBE0 (300 eV, lengths × 1.0024) and PBEsol (300 eV, lengths × 0.9978). Lengths, charges and moments are r²SCAN's. DD-PBE0 is a dielectric-dependent hybrid, whose share of exact exchange, 0.085, is one over r²SCAN's electronic permittivity of the host. Levels are means over the k-points, counted from the perfect crystal's valence edge. One with little share near the defect is the host's. A route is a chain of hops that carries the defect on without end, at least partly along the named direction, and its migration barrier is its highest point over that defect's lowest form. An activation energy adds the cost of forming that defect, with the host's atoms taken from or given to the perfect crystal.", "known_errors": "In random cases with a gap, a second search, twice as hard and on another potential, changed the easiest direction's value by 0.14 eV on average (10% of the mean value), and by over 0.1 eV in 2 of 12, and the other direction's by 0.05 eV on average (3% of the mean value), and by over 0.1 eV in 1 of 10. In tests, mostly of metals' grain boundaries, a new search in a cell of about twice the area changed the easiest direction's value by 0.15 eV on average (8% of the mean value), and by over 0.1 eV in 7 of 12, and the other direction's by 0.13 eV on average (6% of the mean value), and by over 0.1 eV in 3 of 11. One ordered boundary or interface at 0 K isn't a real one, which is more disordered and has many routes.", "lab_check": "Too few measurements could be compared to pass or fail our migration barriers in semiconductors. The mean error of r²SCAN was 1.39 eV for 5 activation energies of guests in polycrystalline Si, two of them of one guest (51% of their size, with 4 of ours too low). A dopant's measured one includes the cost of forming the defect that carries it, which a migration barrier doesn't. Counted instead from the dopant on its site, as we did only afterwards, As's two values are 30 and 33% too low.", "clean_boundary": {"method": "r²SCAN", "crystal": "diamond", "sigma": 19, "disorientation_deg": 26.53, "energy_J_m2": 0.342, "excess_volume_A": 0.04, "work_of_separation_J_m2": 3.09, "roomiest_hole_radius_A": 2.69, "roomiest_hole_radius_in_the_bulk_A": 2.36, "repeat_in_coincidence_cells": 1, "found_by": "A search of 798 trials on interatomic potentials, ranked by the learned PET-MAD, varied the grains' slide, the boundary's number of atoms and its repeat, at the crystal's composition. r²SCAN relaxed the lowest candidates, and this is the lowest of those that ended soundly, or the simplest that ties with it."}, "gap_of_the_perfect_crystal_eV": {"r²SCAN": 0.77, "HSE06": 1.13, "DD-PBE0": 0.99, "PBEsol": 0.47}, "doubts": ["Some of these results are doubtful; see the notes after them."], "in_the_perfect_crystal": [{"defect": "the Si vacancy", "searched": {"PET-MAD": {"starts": 5, "forms": 2, "paths": 6}, "r²SCAN": {"forms": 2, "paths": 1, "further_tops_looked_at": 1}}, "forms": [{"form": "A", "emptiest_Si_site_before_it_was_emptied": {"neighbours_A": {"Si": [2.36, 2.36, 2.36, 2.36]}, "next_atom_beyond_those_A": 3.85, "Voronoi_volume_A3": 20.2}, "nearest_atom_to_that_site_now_A": 2.09, "levels": {"r²SCAN": {"highest_filled": {"eV": -0.06, "share_near_the_defect": 0.19}, "lowest_empty": {"eV": 0.59, "share_near_the_defect": 0.39}}, "HSE06": {"highest_filled": {"eV": -0.03, "share_near_the_defect": 0.21}, "lowest_empty": {"eV": 0.92, "share_near_the_defect": 0.4}}}, "over_the_lowest_form_eV": {"r²SCAN": 0.0}}, {"form": "B", "emptiest_Si_site_before_it_was_emptied": {"neighbours_A": {"Si": [2.36, 2.36, 2.36, 2.36]}, "next_atom_beyond_those_A": 3.85, "Voronoi_volume_A3": 20.2}, "nearest_atom_to_that_site_now_A": 1.28, "host_atoms_well_off_their_sites": 1, "levels": {"r²SCAN": {"highest_filled": {"eV": 0.04, "share_near_the_defect": 0.17}, "lowest_empty": {"eV": 0.28, "share_near_the_defect": 0.28}, "cell_moment_muB": 2.0}}, "over_the_lowest_form_eV": {"r²SCAN": 0.29}}], "formation_energy_eV": {"r²SCAN": 4.06, "HSE06": 4.25, "DD-PBE0": 3.92, "PBEsol": 3.53}, "main_hops": [{"hop": 1, "between_forms": ["A", "B"], "atoms_that_move_A": [["Si", 1.05]], "Si_at_the_top": {"neighbours_A": {"Si": [2.65, 2.65, 2.66, 2.77, 2.77, 2.79]}, "next_atom_beyond_those_A": 3.99, "Voronoi_volume_A3": 20.3, "Bader_charge_e": 0.09, "moment_muB": 0.07}, "levels": {"r²SCAN": {"highest_filled": {"eV": 0.04, "share_near_the_defect": 0.28}, "lowest_empty": {"eV": 0.28, "share_near_the_defect": 0.44}, "cell_moment_muB": 2.0}, "HSE06": {"highest_filled": {"eV": 0.07, "share_near_the_defect": 0.3}, "lowest_empty": {"eV": 0.54, "share_near_the_defect": 0.48}, "cell_moment_muB": 2.0}}, "top": "Its higher end, as no barrier was found between the two.", "top_over_its_two_ends_eV": {"r²SCAN": [0.29, 0.0]}, "top_over_the_lowest_form_eV": {"r²SCAN": 0.29}}], "lowest_route_in_any_direction": {"hops_in_a_repeat": 4, "repeat_A": 3.85, "highest_hop": 1, "migration_barrier_eV": {"r²SCAN": 0.29, "HSE06": 0.38, "DD-PBE0": 0.33, "PBEsol": 0.17}}}, {"defect": "the Si interstitial", "searched": {"PET-MAD": {"starts": 64, "forms": 2, "paths": 94}, "r²SCAN": {"forms": 2, "paths": 22, "further_tops_looked_at": 22}}, "forms": [{"form": "A", "Si_atom_farthest_off_a_site": {"neighbours_A": {"Si": [2.37, 2.37, 2.37, 2.37, 2.38, 2.38]}, "next_atom_beyond_those_A": 3.45, "Voronoi_volume_A3": 16.1, "from_the_nearest_Si_site_A": 2.25, "Bader_charge_e": -0.2}, "host_atoms_well_off_their_sites": 1, "levels": {"r²SCAN": {"highest_filled": {"eV": 0.15, "share_near_the_defect": 0.43}, "lowest_empty": {"eV": 0.96, "share_near_the_defect": 0.06}}, "HSE06": {"highest_filled": {"eV": 0.28, "share_near_the_defect": 0.45}, "lowest_empty": {"eV": 1.33, "share_near_the_defect": 0.05}}}, "over_the_lowest_form_eV": {"r²SCAN": 0.0}}, {"form": "B", "Si_atom_farthest_off_a_site": {"neighbours_A": {"Si": [2.32, 2.39, 2.48, 2.48, 2.88, 2.89, 2.89]}, "next_atom_beyond_those_A": 3.36, "Voronoi_volume_A3": 18.3, "from_the_nearest_Si_site_A": 1.39, "Bader_charge_e": -0.12}, "host_atoms_well_off_their_sites": 2, "levels": {"r²SCAN": {"highest_filled": {"eV": -0.02, "share_near_the_defect": 0.33}, "lowest_empty": {"eV": 0.75, "share_near_the_defect": 0.32}}, "HSE06": {"highest_filled": {"eV": 0.05, "share_near_the_defect": 0.39}, "lowest_empty": {"eV": 1.13, "share_near_the_defect": 0.31}}}, "over_the_lowest_form_eV": {"r²SCAN": 0.06}}], "formation_energy_eV": {"r²SCAN": 4.13, "HSE06": 4.18, "DD-PBE0": 3.82, "PBEsol": 3.26}, "main_hops": [{"hop": 1, "between_forms": ["A", "A"], "atoms_that_move_A": [["Si", 2.23], ["Si", 2.23]], "Si_at_the_top": {"neighbours_A": {"Si": [2.24, 2.31, 2.47, 2.55, 2.58, 2.82]}, "next_atom_beyond_those_A": 2.99, "Voronoi_volume_A3": 16.8}, "levels": {"r²SCAN": {"highest_filled": {"share_near_the_defect": 0.57}, "lowest_empty": {"eV": 0.82, "share_near_the_defect": 0.36}}, "HSE06": {"highest_filled": {"eV": 0.42, "share_near_the_defect": 0.59}, "lowest_empty": {"eV": 1.19, "share_near_the_defect": 0.34}}}, "top_over_its_two_ends_eV": {"r²SCAN": [0.28, 0.28]}, "top_over_the_lowest_form_eV": {"r²SCAN": 0.28}}], "lowest_route_in_any_direction": {"hops_in_a_repeat": 1, "repeat_A": 3.85, "highest_hop": 1, "migration_barrier_eV": {"r²SCAN": 0.28, "HSE06": 0.32, "DD-PBE0": 0.3}}}], "at_the_boundary": [{"defect": "the Si vacancy", "searched": {"PET-MAD": {"starts": 40, "forms": 9, "paths": 34}, "r²SCAN": {"forms": 8, "paths": 10, "further_tops_looked_at": 12}}, "forms": [{"form": "A", "emptiest_Si_site_before_it_was_emptied": {"height_A": 1.65, "neighbours_A": {"Si": [2.29, 2.32, 2.35, 2.35]}, "next_atom_beyond_those_A": 3.3, "Voronoi_volume_A3": 19.1}, "nearest_atom_to_that_site_now_A": 1.75, "levels": {"r²SCAN": {"highest_filled": {"eV": -0.03, "share_near_the_defect": 0.39}, "lowest_empty": {"eV": 0.76, "share_near_the_defect": 0.37}}, "HSE06": {"highest_filled": {"eV": 0.06, "share_near_the_defect": 0.41}, "lowest_empty": {"eV": 1.1, "share_near_the_defect": 0.38}}}, "over_the_lowest_form_eV": {"r²SCAN": 0.0}}, {"form": "B", "emptiest_Si_site_before_it_was_emptied": {"height_A": 0.0, "neighbours_A": {"Si": [2.32, 2.32, 2.34, 2.34]}, "next_atom_beyond_those_A": 3.68, "Voronoi_volume_A3": 19.4}, "nearest_atom_to_that_site_now_A": 2.06, "levels": {"r²SCAN": {"highest_filled": {"eV": -0.16, "share_near_the_defect": 0.31}, "lowest_empty": {"eV": 0.65, "share_near_the_defect": 0.4}}}, "over_the_lowest_form_eV": {"r²SCAN": 0.18}}, {"form": "C", "emptiest_Si_site_before_it_was_emptied": {"height_A": 0.0, "neighbours_A": {"Si": [2.34, 2.34, 2.42, 2.42]}, "next_atom_beyond_those_A": 3.85, "Voronoi_volume_A3": 21.9}, "nearest_atom_to_that_site_now_A": 2.1, "levels": {"r²SCAN": {"highest_filled": {"eV": -0.29, "share_near_the_defect": 0.09}, "lowest_empty": {"eV": 0.6, "share_near_the_defect": 0.39}}}, "over_the_lowest_form_eV": {"r²SCAN": 0.66}}, {"form": "D", "emptiest_Si_site_before_it_was_emptied": {"height_A": 1.19, "neighbours_A": {"Si": [2.34, 2.35, 2.35, 2.38]}, "next_atom_beyond_those_A": 3.66, "Voronoi_volume_A3": 20.9}, "nearest_atom_to_that_site_now_A": 2.04, "levels": {"r²SCAN": {"highest_filled": {"eV": -0.28, "share_near_the_defect": 0.11}, "lowest_empty": {"eV": 0.64, "share_near_the_defect": 0.35}}}, "over_the_lowest_form_eV": {"r²SCAN": 0.71}}, {"form": "E", "emptiest_Si_site_before_it_was_emptied": {"height_A": 3.9, "neighbours_A": {"Si": [2.35, 2.35, 2.37, 2.4]}, "next_atom_beyond_those_A": 3.73, "Voronoi_volume_A3": 20.3}, "nearest_atom_to_that_site_now_A": 1.84, "levels": {"r²SCAN": {"highest_filled": {"eV": 0.27, "share_near_the_defect": 0.38}, "lowest_empty": {"eV": 0.67, "share_near_the_defect": 0.39}, "cell_moment_muB": 0.4}}, "over_the_lowest_form_eV": {"r²SCAN": 0.77}}, {"form": "F", "emptiest_Si_site_before_it_was_emptied": {"height_A": 2.2, "neighbours_A": {"Si": [2.36, 2.36, 2.4, 2.42]}, "next_atom_beyond_those_A": 3.74, "Voronoi_volume_A3": 20.8}, "nearest_atom_to_that_site_now_A": 2.15, "levels": {"r²SCAN": {"highest_filled": {"eV": -0.17, "share_near_the_defect": 0.27}, "lowest_empty": {"eV": 0.38, "share_near_the_defect": 0.43}}}, "over_the_lowest_form_eV": {"r²SCAN": 1.05}}, {"form": "G", "emptiest_Si_site_before_it_was_emptied": {"height_A": 2.6, "neighbours_A": {"Si": [2.34, 2.36, 2.36, 2.39]}, "next_atom_beyond_those_A": 3.79, "Voronoi_volume_A3": 20.4}, "nearest_atom_to_that_site_now_A": 2.01, "levels": {"r²SCAN": {"highest_filled": {"eV": -0.21, "share_near_the_defect": 0.27}, "lowest_empty": {"eV": 0.42, "share_near_the_defect": 0.41}}}, "over_the_lowest_form_eV": {"r²SCAN": 1.11}}, {"form": "H", "emptiest_Si_site_before_it_was_emptied": {"height_A": 2.6, "neighbours_A": {"Si": [2.34, 2.36, 2.36, 2.39]}, "next_atom_beyond_those_A": 3.79, "Voronoi_volume_A3": 20.4}, "nearest_atom_to_that_site_now_A": 1.66, "host_atoms_well_off_their_sites": 1, "levels": {"r²SCAN": {"highest_filled": {"eV": 0.26, "share_near_the_defect": 0.41}, "lowest_empty": {"eV": 0.31, "share_near_the_defect": 0.4}, "cell_moment_muB": 0.4}}, "over_the_lowest_form_eV": {"r²SCAN": 1.16}}], "formation_energy_eV": {"r²SCAN": 2.91, "HSE06": 3.07, "DD-PBE0": 2.87, "PBEsol": 2.59}, "main_hops": [{"hop": 1, "between_forms": ["D", "D"], "atoms_that_move_A": [["Si", 0.69]], "Si_at_the_top": {"height_A": 1.3, "neighbours_A": {"Si": [2.32, 2.33, 2.33]}, "next_atom_beyond_those_A": 3.63, "Voronoi_volume_A3": 25.1, "moment_muB": 0.47}, "levels": {"r²SCAN": {"highest_filled": {"eV": 0.19, "share_near_the_defect": 0.44}, "lowest_empty": {"eV": 0.64, "share_near_the_defect": 0.45}, "cell_moment_muB": 1.2}}, "top_over_its_two_ends_eV": {"r²SCAN": [0.18, 0.18]}, "top_over_the_lowest_form_eV": {"r²SCAN": 0.9}}, {"hop": 2, "between_forms": ["A", "D"], "atoms_that_move_A": [["Si", 2.14]], "Si_at_the_top": {"height_A": 1.45, "neighbours_A": {"Si": [2.54, 2.62, 2.66, 2.68, 2.73, 2.91]}, "next_atom_beyond_those_A": 3.39, "Voronoi_volume_A3": 19.9}, "levels": {"r²SCAN": {"highest_filled": {"eV": -0.01, "share_near_the_defect": 0.5}, "lowest_empty": {"eV": 0.32, "share_near_the_defect": 0.49}}, "HSE06": {"highest_filled": {"eV": 0.05, "share_near_the_defect": 0.49}, "lowest_empty": {"eV": 0.62, "share_near_the_defect": 0.51}}}, "top_over_its_two_ends_eV": {"r²SCAN": [1.17, 0.46]}, "top_over_the_lowest_form_eV": {"r²SCAN": 1.17}}, {"hop": 3, "between_forms": ["A", "E"], "atoms_that_move_A": [["Si", 2.09], ["Si", 1.48]], "Si_at_the_top": {"height_A": 3.77, "neighbours_A": {"Si": [2.52, 2.54, 2.64, 2.78, 2.93, 3.12]}, "next_atom_beyond_those_A": 3.76, "Voronoi_volume_A3": 20.9, "moment_muB": 0.01}, "levels": {"r²SCAN": {"highest_filled": {"eV": 0.3, "share_near_the_defect": 0.49}, "lowest_empty": {"eV": 0.4, "share_near_the_defect": 0.52}, "cell_moment_muB": 0.4}}, "top_over_its_two_ends_eV": {"r²SCAN": [1.35, 0.58]}, "top_over_the_lowest_form_eV": {"r²SCAN": 1.35}}, {"hop": 4, "between_forms": ["E", "F"], "atoms_that_move_A": [["Si", 2.62]], "Si_at_the_top": {"height_A": 3.03, "neighbours_A": {"Si": [2.51, 2.53, 2.79, 2.89, 2.92, 3.06]}, "next_atom_beyond_those_A": 3.87, "Voronoi_volume_A3": 21.5, "moment_muB": 0.0}, "levels": {"r²SCAN": {"highest_filled": {"eV": -0.09, "share_near_the_defect": 0.45}, "lowest_empty": {"eV": 0.24, "share_near_the_defect": 0.44}}, "HSE06": {"highest_filled": {"eV": 0.05, "share_near_the_defect": 0.48}, "lowest_empty": {"eV": 0.44, "share_near_the_defect": 0.47}}}, "top_over_its_two_ends_eV": {"r²SCAN": [0.85, 0.56]}, "top_over_the_lowest_form_eV": {"r²SCAN": 1.61}}, {"hop": 5, "between_forms": ["G", "F"], "atoms_that_move_A": [["Si", 2.12]], "Si_at_the_top": {"height_A": 2.43, "neighbours_A": {"Si": [2.67, 2.69, 2.75, 2.79, 2.87, 2.95]}, "next_atom_beyond_those_A": 3.87, "Voronoi_volume_A3": 21.9, "moment_muB": 0.01}, "levels": {"r²SCAN": {"highest_filled": {"eV": 0.11, "share_near_the_defect": 0.43}, "lowest_empty": {"eV": 0.14, "share_near_the_defect": 0.44}, "cell_moment_muB": 0.4}, "HSE06": {"highest_filled": {"eV": 0.29, "share_near_the_defect": 0.48}, "lowest_empty": {"eV": 0.36, "share_near_the_defect": 0.47}, "cell_moment_muB": 0.4}}, "top_over_its_two_ends_eV": {"r²SCAN": [0.54, 0.6]}, "top_over_the_lowest_form_eV": {"r²SCAN": 1.65}}], "lowest_route_along_[1-10]": {"hops_in_a_repeat": 3, "repeat_A": {"[1-10]": 3.85, "[11-6]": 0.0}, "highest_hop": 2, "migration_barrier_eV": {"r²SCAN": 1.17, "HSE06": 1.24, "DD-PBE0": 1.05, "PBEsol": 0.83}}, "lowest_route_along_[11-6]": {"hops_in_a_repeat": 5, "repeat_A": {"[1-10]": 1.92, "[11-6]": 8.39}, "highest_hop": 5, "migration_barrier_eV": {"r²SCAN": 1.65, "HSE06": 1.84, "DD-PBE0": 1.58, "PBEsol": 1.3}}}, {"defect": "the Si interstitial", "searched": {"PET-MAD": {"starts": 133, "forms": 25, "paths": 284}, "r²SCAN": {"forms": 8, "paths": 8, "further_tops_looked_at": 45}}, "forms": [{"form": "A", "Si_atom_farthest_off_a_site": {"height_A": 0.57, "neighbours_A": {"Si": [2.28, 2.32]}, "next_atom_beyond_those_A": 2.96, "Voronoi_volume_A3": 22.1, "from_the_nearest_Si_site_A": 1.89}, "host_atoms_well_off_their_sites": 1, "levels": {"r²SCAN": {"highest_filled": {"eV": -0.1, "share_near_the_defect": 0.4}, "lowest_empty": {"eV": 0.68, "share_near_the_defect": 0.49}}, "HSE06": {"highest_filled": {"eV": -0.09, "share_near_the_defect": 0.4}, "lowest_empty": {"eV": 1.06, "share_near_the_defect": 0.43}}}, "over_the_lowest_form_eV": {"r²SCAN": 0.0}}, {"form": "B", "Si_atom_farthest_off_a_site": {"height_A": 0.0, "neighbours_A": {"Si": [2.5, 2.51, 2.55, 2.65, 2.66, 2.78, 2.78]}, "next_atom_beyond_those_A": 3.49, "Voronoi_volume_A3": 19.8, "from_the_nearest_Si_site_A": 2.4}, "host_atoms_well_off_their_sites": 1, "levels": {"r²SCAN": {"highest_filled": {"eV": 0.19, "share_near_the_defect": 0.52}, "lowest_empty": {"eV": 0.97, "share_near_the_defect": 0.2}}, "HSE06": {"highest_filled": {"eV": 0.28, "share_near_the_defect": 0.53}, "lowest_empty": {"eV": 1.35, "share_near_the_defect": 0.18}}}, "over_the_lowest_form_eV": {"r²SCAN": 0.03}}, {"form": "C", "Si_atom_farthest_off_a_site": {"height_A": 0.52, "neighbours_A": {"Si": [2.23, 2.34, 2.61, 2.75, 2.79]}, "next_atom_beyond_those_A": 3.18, "Voronoi_volume_A3": 20.5, "from_the_nearest_Si_site_A": 1.72}, "host_atoms_well_off_their_sites": 1, "levels": {"r²SCAN": {"highest_filled": {"eV": -0.12, "share_near_the_defect": 0.46}, "lowest_empty": {"eV": 0.86, "share_near_the_defect": 0.3}}}, "over_the_lowest_form_eV": {"r²SCAN": 0.18}}, {"form": "D", "Si_atom_farthest_off_a_site": {"height_A": 0.0, "neighbours_A": {"Si": [2.59, 2.59, 2.63, 2.63, 2.83, 2.84, 2.88, 3.1, 3.11, 3.33, 3.34, 3.35, 3.36]}, "next_atom_beyond_those_A": 4.21, "Voronoi_volume_A3": 19.2, "from_the_nearest_Si_site_A": 2.59}, "host_atoms_well_off_their_sites": 1, "levels": {"r²SCAN": {"highest_filled": {"eV": 0.5, "share_near_the_defect": 0.42}, "lowest_empty": {"eV": 0.8, "share_near_the_defect": 0.4}}}, "over_the_lowest_form_eV": {"r²SCAN": 0.54}}, {"form": "E", "Si_atom_farthest_off_a_site": {"height_A": 2.21, "neighbours_A": {"Si": [2.26, 2.32]}, "next_atom_beyond_those_A": 2.69, "Voronoi_volume_A3": 17.9, "from_the_nearest_Si_site_A": 1.71}, "host_atoms_well_off_their_sites": 1, "levels": {"r²SCAN": {"highest_filled": {"eV": 0.15, "share_near_the_defect": 0.52}, "lowest_empty": {"eV": 0.91, "share_near_the_defect": 0.29}}}, "over_the_lowest_form_eV": {"r²SCAN": 0.65}}, {"form": "F", "Si_atom_farthest_off_a_site": {"height_A": 1.53, "neighbours_A": {"Si": [2.38, 2.47, 2.47, 2.47, 2.55, 2.56, 2.72, 2.99, 3.05, 3.05]}, "next_atom_beyond_those_A": 4.0, "Voronoi_volume_A3": 15.4, "from_the_nearest_Si_site_A": 1.99}, "host_atoms_well_off_their_sites": 1, "levels": {"r²SCAN": {"highest_filled": {"eV": 0.5, "share_near_the_defect": 0.53}, "lowest_empty": {"eV": 0.94, "share_near_the_defect": 0.28}}}, "over_the_lowest_form_eV": {"r²SCAN": 1.08}}, {"form": "G", "Si_atom_farthest_off_a_site": {"height_A": 1.79, "neighbours_A": {"Si": [2.31, 2.42, 2.43, 2.44]}, "next_atom_beyond_those_A": 2.7, "Voronoi_volume_A3": 17.4, "from_the_nearest_Si_site_A": 1.4}, "host_atoms_well_off_their_sites": 2, "levels": {"r²SCAN": {"highest_filled": {"eV": 0.19, "share_near_the_defect": 0.41}, "lowest_empty": {"eV": 0.88, "share_near_the_defect": 0.23}}}, "over_the_lowest_form_eV": {"r²SCAN": 1.2}}, {"form": "H", "Si_atom_farthest_off_a_site": {"height_A": 3.0, "neighbours_A": {"Si": [2.4, 2.4, 2.41, 2.41, 2.41, 2.41]}, "next_atom_beyond_those_A": 2.84, "Voronoi_volume_A3": 15.3, "from_the_nearest_Si_site_A": 2.24}, "host_atoms_well_off_their_sites": 1, "levels": {"r²SCAN": {"highest_filled": {"eV": 0.64, "share_near_the_defect": 0.45}, "lowest_empty": {"eV": 1.0, "share_near_the_defect": 0.11}}}, "over_the_lowest_form_eV": {"r²SCAN": 1.43}}], "formation_energy_eV": {"r²SCAN": 2.86, "HSE06": 2.86, "DD-PBE0": 2.64, "PBEsol": 2.11}, "main_hops": [{"hop": 1, "between_forms": ["A", "A"], "atoms_that_move_A": [["Si", 3.85]], "Si_at_the_top": {"height_A": 0.0, "neighbours_A": {"Si": [2.41, 2.41, 2.61, 2.62, 2.82, 2.83]}, "next_atom_beyond_those_A": 3.19, "Voronoi_volume_A3": 19.9, "moment_muB": 0.0}, "levels": {"r²SCAN": {"highest_filled": {"eV": 0.52, "share_near_the_defect": 0.58}, "lowest_empty": {"eV": 0.92, "share_near_the_defect": 0.34}}, "HSE06": {"highest_filled": {"eV": 0.68, "share_near_the_defect": 0.62}, "lowest_empty": {"eV": 1.31, "share_near_the_defect": 0.28}}}, "top_over_its_two_ends_eV": {"r²SCAN": [0.27, 0.27]}, "top_over_the_lowest_form_eV": {"r²SCAN": 0.27}}, {"hop": 2, "between_forms": ["D", "B"], "atoms_that_move_A": [["Si", 1.25]], "Si_at_the_top": {"height_A": 0.13, "neighbours_A": {"Si": [2.6, 2.64, 2.66, 2.7, 2.7, 2.75, 2.99, 3.18, 3.24, 3.25, 3.26]}, "next_atom_beyond_those_A": 3.4, "Voronoi_volume_A3": 19.5, "moment_muB": -0.0}, "levels": {"r²SCAN": {"highest_filled": {"eV": 0.46, "share_near_the_defect": 0.49}, "lowest_empty": {"eV": 0.8, "share_near_the_defect": 0.42}}}, "top_over_its_two_ends_eV": {"r²SCAN": [0.03, 0.54]}, "top_over_the_lowest_form_eV": {"r²SCAN": 0.57}}, {"hop": 3, "between_forms": ["F", "C"], "atoms_that_move_A": [["Si", 1.44], ["Si", 1.39]], "Si_at_the_top": {"height_A": 1.38, "neighbours_A": {"Si": [2.38, 2.38, 2.44, 2.44, 2.59, 2.66, 2.84]}, "next_atom_beyond_those_A": 3.03, "Voronoi_volume_A3": 15.7}, "levels": {"r²SCAN": {"highest_filled": {"eV": 0.36, "share_near_the_defect": 0.65}, "lowest_empty": {"eV": 0.88, "share_near_the_defect": 0.39}}}, "top_over_its_two_ends_eV": {"r²SCAN": [0.02, 0.92]}, "top_over_the_lowest_form_eV": {"r²SCAN": 1.1}}, {"hop": 4, "between_forms": ["D", "F"], "atoms_that_move_A": [["Si", 2.98], ["Si", 2.63]], "Si_at_the_top": {"height_A": 1.36, "neighbours_A": {"Si": [2.22, 2.36, 2.38]}, "next_atom_beyond_those_A": 2.75, "Voronoi_volume_A3": 18.0}, "levels": {"r²SCAN": {"highest_filled": {"eV": 0.23, "share_near_the_defect": 0.65}, "lowest_empty": {"eV": 0.86, "share_near_the_defect": 0.42}}, "HSE06": {"highest_filled": {"eV": 0.33, "share_near_the_defect": 0.67}, "lowest_empty": {"share_near_the_defect": 0.42}}}, "top_over_its_two_ends_eV": {"r²SCAN": [0.86, 0.33]}, "top_over_the_lowest_form_eV": {"r²SCAN": 1.41}}], "lowest_route_along_[1-10]": {"hops_in_a_repeat": 1, "repeat_A": {"[1-10]": 3.85, "[11-6]": 0.0}, "highest_hop": 1, "migration_barrier_eV": {"r²SCAN": 0.27, "HSE06": 0.32, "DD-PBE0": 0.25, "PBEsol": 0.23}}, "lowest_route_along_[11-6]": {"hops_in_a_repeat": 4, "repeat_A": {"[1-10]": 1.92, "[11-6]": 8.39}, "highest_hop": 4, "migration_barrier_eV": {"r²SCAN": 1.41, "HSE06": 1.44, "DD-PBE0": 1.31, "PBEsol": 1.31}}}], "result": {"in the perfect crystal": {"carried_in_r²SCAN_by": "the Si vacancy", "activation_energy_eV": {"r²SCAN": 4.35, "HSE06": 4.5, "DD-PBE0": 4.12, "PBEsol": 3.58}}, "along [1-10]": {"carried_in_r²SCAN_by": "the Si interstitial", "activation_energy_eV": {"r²SCAN": 3.14, "HSE06": 3.19, "DD-PBE0": 2.89, "PBEsol": 2.34}}, "along [11-6]": {"carried_in_r²SCAN_by": "the Si interstitial", "activation_energy_eV": {"r²SCAN": 4.27, "HSE06": 4.3, "DD-PBE0": 3.95, "PBEsol": 3.42}}, "easiest_direction_less_the_perfect_crystal_eV": {"r²SCAN": -1.21, "HSE06": -1.31}, "log10_rates": {"about": "The common logarithm of (kT/h) exp(−E/kT), per second, with that activation energy as E. The prefactor is assumed, and entropies and correlation are left out, so it may be off by a few powers of ten.", "at_400_C": {"easiest direction": {"r²SCAN": -10.4, "HSE06": -10.7, "DD-PBE0": -8.5, "PBEsol": -4.4, "spread": 6.3}, "perfect crystal": {"r²SCAN": -19.4, "HSE06": -20.5, "DD-PBE0": -17.7, "PBEsol": -13.7, "spread": 6.8}}, "at_1000_C": {"easiest direction": {"r²SCAN": 1.0, "HSE06": 0.8, "DD-PBE0": 2.0, "PBEsol": 4.2, "spread": 3.4}, "perfect crystal": {"r²SCAN": -3.8, "HSE06": -4.4, "DD-PBE0": -2.9, "PBEsol": -0.7, "spread": 3.7}}}}, "structures": {"of": "the Si interstitial, at the boundary, relaxed in r²SCAN", "cell_A": [[5.7745, 8.3901, 0.0], [-5.7745, 8.3901, 0.0], [0.0, 0.0, 32.5489]], "boundary_at_z_A": 16.27, "symbols": "Si Si Si Si Si Si Si Si Si Si Si Si Si Si Si Si Si Si Si Si Si Si Si Si Si Si Si Si Si Si Si Si Si Si Si Si Si Si Si Si Si Si Si Si Si Si Si Si Si Si Si Si Si Si Si Si Si Si Si Si Si Si Si Si Si Si Si Si Si Si Si Si Si Si Si Si Si Si Si Si Si Si Si Si Si Si Si Si Si Si Si Si Si Si Si Si Si Si Si Si Si Si Si Si Si Si Si Si Si Si Si Si Si Si Si Si Si Si Si Si Si Si Si Si Si Si Si Si Si Si Si Si Si Si Si Si Si Si Si Si Si Si Si Si Si Si Si Si Si Si Si Si Si Si Si Si Si", "lowest_form_A": [[1.92, 5.89, 0.0], [0.0, 4.56, 0.0], [1.92, 0.4, 1.19], [1.92, 7.52, 1.65], [1.92, 7.52, 30.9], [1.92, 0.4, 31.36], [0.0, 14.28, 0.0], [-1.92, 12.95, 0.0], [0.0, 8.79, 1.19], [0.0, 15.91, 1.65], [0.0, 15.91, 30.9], [0.0, 8.79, 31.36], [3.85, 14.28, 0.0], [1.92, 12.95, 0.0], [3.85, 8.79, 1.19], [3.85, 15.91, 1.65], [3.85, 15.91, 30.9], [3.85, 8.79, 31.36], [-0.0, 3.57, 2.19], [1.92, 2.27, 2.58], [1.92, 6.59, 3.74], [-0.0, 5.26, 3.88], [1.92, 1.36, 4.78], [0.0, 0.05, 5.17], [-0.01, 4.4, 6.06], [1.92, 3.1, 6.36], [1.92, 7.54, 7.33], [-0.0, 6.21, 7.6], [1.92, 2.24, 8.53], [0.02, 0.91, 8.87], [-0.01, 5.33, 9.79], [1.92, 4.01, 10.08], [1.92, 8.39, 11.04], [-0.05, 7.12, 11.33], [1.92, 3.08, 12.24], [-0.01, 1.8, 12.52], [-0.07, 6.22, 13.49], [1.93, 5.79, 15.7], [0.02, 0.88, 14.64], [0.01, 7.96, 15.09], [-0.01, 2.48, 16.32], [1.94, 3.72, 16.75], [0.01, 7.92, 17.48], [-0.01, 0.83, 17.96], [1.93, 4.7, 18.84], [0.01, 6.07, 18.95], [-0.01, 1.75, 20.08], [1.93, 3.02, 20.44], [0.0, 6.99, 21.14], [1.93, 8.32, 21.49], [1.93, 3.94, 22.56], [0.0, 5.27, 22.77], [0.0, 0.83, 23.67], [1.93, 2.13, 24.03], [-0.0, 6.16, 24.95], [1.93, 7.5, 25.22], [1.93, 3.04, 26.19], [0.0, 4.35, 26.48], [0.0, 0.02, 27.39], [1.93, 1.33, 27.79], [0.0, 5.24, 28.66], [1.92, 6.57, 28.81], [1.92, 2.26, 29.98], [-0.0, 3.56, 30.36], [-1.92, 11.96, 2.19], [0.0, 10.66, 2.59], [0.0, 14.98, 3.74], [-1.92, 13.65, 3.88], [0.0, 9.75, 4.8], [-1.93, 8.44, 5.17], [-1.92, 12.79, 6.07], [0.0, 11.48, 6.42], [0.0, 15.93, 7.33], [-1.92, 14.6, 7.6], [-0.0, 10.61, 8.61], [-1.95, 9.3, 8.86], [-1.92, 13.72, 9.79], [0.0, 12.41, 10.15], [0.04, 16.8, 11.02], [-1.88, 15.5, 11.33], [0.0, 11.53, 12.35], [-1.92, 10.19, 12.52], [-1.86, 14.6, 13.5], [-0.01, 13.22, 14.05], [-1.94, 9.27, 14.64], [-1.93, 16.36, 15.09], [-1.9, 10.86, 16.33], [-0.0, 12.23, 16.28], [-1.93, 16.31, 17.48], [-1.9, 9.21, 17.96], [0.0, 13.19, 18.51], [-1.93, 14.46, 18.95], [-1.91, 10.14, 20.08], [0.01, 11.49, 20.2], [-1.92, 15.38, 21.15], [-0.0, 16.7, 21.51], [0.01, 12.36, 22.4], [-1.92, 13.66, 22.77], [-1.92, 9.22, 23.67], [0.0, 10.55, 23.94], [-1.92, 14.56, 24.96], [0.0, 15.89, 25.24], [0.0, 11.44, 26.13], [-1.92, 12.74, 26.48], [-1.92, 8.41, 27.39], [0.0, 9.72, 27.75], [-1.92, 13.63, 28.66], [0.0, 14.96, 28.82], [0.0, 10.65, 29.96], [-1.92, 11.94, 30.36], [1.92, 11.96, 2.2], [3.85, 10.66, 2.59], [3.85, 14.98, 3.74], [1.92, 13.65, 3.89], [3.85, 9.75, 4.8], [1.92, 8.44, 5.17], [1.92, 12.79, 6.09], [3.85, 11.48, 6.42], [3.84, 15.94, 7.33], [1.92, 14.6, 7.62], [3.85, 10.61, 8.61], [1.92, 9.28, 8.89], [1.92, 13.72, 9.82], [3.85, 12.41, 10.15], [3.81, 16.8, 11.02], [1.92, 15.44, 11.44], [3.85, 11.53, 12.35], [1.93, 10.19, 12.52], [1.92, 14.53, 13.66], [3.86, 13.22, 14.04], [1.93, 9.25, 14.62], [1.93, 16.37, 15.1], [1.93, 10.89, 16.27], [3.86, 12.23, 16.28], [1.93, 16.36, 17.48], [1.93, 9.23, 17.91], [3.85, 13.19, 18.51], [1.93, 14.49, 18.9], [1.93, 10.14, 20.03], [3.85, 11.49, 20.2], [1.93, 15.39, 21.12], [3.86, 16.7, 21.51], [3.85, 12.36, 22.4], [1.93, 13.68, 22.74], [1.93, 9.22, 23.64], [3.85, 10.55, 23.94], [1.93, 14.56, 24.94], [3.85, 15.89, 25.24], [3.85, 11.44, 26.13], [1.93, 12.75, 26.47], [1.93, 8.41, 27.38], [3.85, 9.72, 27.75], [1.93, 13.63, 28.66], [3.85, 14.96, 28.82], [3.85, 10.65, 29.96], [1.92, 11.94, 30.36], [1.92, 5.0, 13.56]], "top_of_the_easiest_route_A": [[1.92, 5.89, 0.0], [0.0, 4.56, 0.0], [1.92, 0.4, 1.19], [1.92, 7.52, 1.65], [1.92, 7.52, 30.9], [1.92, 0.4, 31.36], [0.0, 14.28, 0.0], [-1.92, 12.95, 0.0], [0.0, 8.79, 1.19], [0.0, 15.91, 1.65], [0.0, 15.91, 30.9], [0.0, 8.79, 31.36], [3.85, 14.28, 0.0], [1.92, 12.95, 0.0], [3.85, 8.79, 1.19], [3.85, 15.91, 1.65], [3.85, 15.91, 30.9], [3.85, 8.79, 31.36], [0.0, 3.56, 2.2], [1.92, 2.26, 2.59], [1.92, 6.59, 3.75], [0.0, 5.25, 3.9], [1.92, 1.35, 4.8], [0.0, 0.04, 5.18], [0.0, 4.38, 6.1], [1.93, 3.07, 6.43], [1.93, 7.53, 7.34], [0.0, 6.2, 7.63], [1.92, 2.19, 8.62], [0.0, 0.86, 8.91], [0.0, 5.31, 9.82], [1.93, 4.0, 10.14], [1.93, 8.35, 11.08], [0.0, 7.04, 11.44], [1.93, 3.13, 12.32], [-0.0, 1.8, 12.51], [0.0, 6.09, 13.66], [0.01, 6.01, 16.28], [0.0, 0.89, 14.62], [0.0, 8.07, 15.03], [0.0, 2.52, 16.27], [1.9, 3.92, 16.27], [0.0, 8.08, 17.52], [-0.0, 0.89, 17.93], [1.95, 4.8, 18.51], [-0.0, 6.09, 18.89], [-0.0, 1.8, 20.04], [1.93, 3.13, 20.22], [0.0, 7.04, 21.11], [1.93, 8.35, 21.47], [1.93, 4.0, 22.41], [0.0, 5.31, 22.72], [0.0, 0.86, 23.63], [1.92, 2.19, 23.93], [0.0, 6.2, 24.92], [1.92, 7.53, 25.21], [1.93, 3.07, 26.12], [0.0, 4.38, 26.45], [0.0, 0.04, 27.37], [1.92, 1.35, 27.75], [0.0, 5.25, 28.65], [1.92, 6.59, 28.8], [1.92, 2.26, 29.96], [0.0, 3.56, 30.35], [-1.92, 11.95, 2.2], [0.0, 10.65, 2.6], [0.0, 14.98, 3.74], [-1.92, 13.64, 3.9], [0.0, 9.74, 4.81], [-1.92, 8.43, 5.18], [-1.92, 12.77, 6.1], [0.0, 11.46, 6.44], [0.0, 15.92, 7.34], [-1.92, 14.58, 7.62], [0.0, 10.59, 8.63], [-1.92, 9.25, 8.92], [-1.92, 13.71, 9.82], [0.0, 12.4, 10.17], [0.0, 16.75, 11.08], [-1.92, 15.42, 11.45], [0.0, 11.53, 12.37], [-1.92, 10.19, 12.51], [-1.92, 14.52, 13.66], [0.0, 13.22, 14.07], [-1.97, 9.3, 14.62], [-1.91, 16.38, 15.09], [-1.95, 10.92, 16.27], [0.0, 12.21, 16.27], [-1.91, 16.38, 17.46], [-1.97, 9.3, 17.93], [0.0, 13.22, 18.48], [-1.92, 14.52, 18.89], [-1.92, 10.19, 20.04], [0.0, 11.53, 20.18], [-1.92, 15.42, 21.1], [-0.0, 16.75, 21.47], [0.0, 12.4, 22.38], [-1.92, 13.71, 22.73], [-1.92, 9.25, 23.63], [0.0, 10.59, 23.92], [-1.92, 14.58, 24.92], [0.0, 15.92, 25.21], [0.0, 11.46, 26.11], [-1.92, 12.77, 26.45], [-1.92, 8.43, 27.37], [0.0, 9.74, 27.74], [-1.92, 13.64, 28.65], [0.0, 14.98, 28.8], [0.0, 10.65, 29.95], [-1.92, 11.95, 30.35], [1.92, 11.95, 2.2], [3.85, 10.65, 2.59], [3.85, 14.98, 3.75], [1.92, 13.64, 3.9], [3.85, 9.74, 4.8], [1.92, 8.43, 5.18], [1.92, 12.77, 6.1], [3.85, 11.46, 6.43], [3.85, 15.92, 7.34], [1.92, 14.58, 7.62], [3.85, 10.58, 8.62], [1.92, 9.25, 8.92], [1.92, 13.71, 9.82], [3.85, 12.39, 10.14], [3.84, 16.74, 11.08], [1.92, 15.42, 11.45], [3.84, 11.52, 12.32], [1.92, 10.19, 12.51], [1.92, 14.52, 13.66], [3.83, 13.19, 14.04], [1.97, 9.3, 14.62], [1.91, 16.38, 15.09], [1.96, 10.93, 16.27], [3.88, 12.31, 16.27], [1.91, 16.38, 17.46], [1.97, 9.3, 17.93], [3.82, 13.19, 18.51], [1.92, 14.52, 18.89], [1.92, 10.2, 20.04], [3.84, 11.52, 20.23], [1.92, 15.42, 21.1], [3.84, 16.74, 21.47], [3.85, 12.39, 22.41], [1.92, 13.71, 22.73], [1.92, 9.25, 23.63], [3.85, 10.58, 23.93], [1.92, 14.58, 24.92], [3.85, 15.92, 25.21], [3.85, 11.46, 26.12], [1.92, 12.77, 26.45], [1.92, 8.43, 27.37], [3.85, 9.74, 27.75], [1.92, 13.64, 28.65], [3.85, 14.98, 28.8], [3.85, 10.65, 29.96], [1.92, 11.95, 30.35], [1.95, 4.8, 14.04]]}, "notes_on_the_results": {"doubts": ["For the Si vacancy, at the boundary: the final single point at its lowest form is magnetic, which lowers it by 0.08 eV in r²SCAN, and it wasn't relaxed in that state.", "For the Si vacancy, at the boundary: in DD-PBE0, the program doubts its electronic state at its highest point along [11-6].", "For the Si interstitial, at the boundary: in PBEsol, its highest point along [1-10] has a filled level above the crystal's conduction edge, so the defect's own charge there may not be the cell's.", "For the Si vacancy, in the perfect crystal: the final single point at its highest point in any direction is magnetic, which lowers it by 0.08 eV in r²SCAN, and it wasn't relaxed in that state."]}, "run_times": ["search for forms and paths on the learned potential PET-MAD, 3 runs (155 to 217 atoms): 4 to 3,687 s each on 16 vCPUs (AMD EPYC, Intel Xeon).", "r²SCAN relaxations of forms, paths and saddles in the DFT code, 103 runs (155 to 217 atoms): 52 to 12,472 s each on 8 vCPUs (AMD EPYC, AMD EPYC 9755, Intel Xeon, Intel Xeon 6975P-C).", "search for forms and paths on the learned potential PET-MAD, 58 runs (155 to 217 atoms): 2 to 3,067 s each on 8 vCPUs (AMD EPYC, Intel Xeon).", "r²SCAN single point, with a search for lower electronic states, in the DFT code, 32 runs (155 to 217 atoms): 193 to 4,660 s each on 8 vCPUs (AMD EPYC, AMD EPYC 9755, Intel Xeon).", "HSE06 stresses of the perfect crystal, for its lattice, in the DFT code (2 atoms): 7 s on 16 vCPUs (AMD EPYC).", "HSE06 single point, with a search for lower electronic states, in the DFT code, 12 runs (155 to 217 atoms): 21 to 37 s each on one H100.", "r²SCAN electronic permittivity of the perfect crystal (2 atoms): 3 s on 16 vCPUs (AMD EPYC).", "DD-PBE0 stresses of the perfect crystal, for its lattice, in the DFT code (2 atoms): 12 s on 16 vCPUs (AMD EPYC).", "DD-PBE0 single point, with a search for lower electronic states, in the DFT code, 12 runs (155 to 217 atoms): 20 to 66 s each on one H100.", "PBEsol stresses of the perfect crystal, for its lattice, in the DFT code (2 atoms): 3 s on 16 vCPUs (AMD EPYC).", "PBEsol single point, with a search for lower electronic states, in the DFT code, 15 runs (155 to 217 atoms): 145 to 656 s each on 8 vCPUs (AMD EPYC, AMD EPYC 9755, Intel Xeon).", "HSE06 single point, with a search for lower electronic states, in the DFT code, 3 runs (156 to 215 atoms): 19 to 56 s each on one H200.", "r²SCAN band edges of the perfect crystal (2 atoms): 3 s on 16 vCPUs (AMD EPYC).", "HSE06 band edges of the perfect crystal (2 atoms): 5 s on 16 vCPUs (AMD EPYC).", "DD-PBE0 band edges of the perfect crystal (2 atoms): 5 s on 16 vCPUs (AMD EPYC).", "PBEsol band edges of the perfect crystal (2 atoms): 3 s on 16 vCPUs (AMD EPYC).", "DD-PBE0 single point, with a search for lower electronic states, in the DFT code, 3 runs (215 to 216 atoms): 26 to 92 s each on one H200."]}